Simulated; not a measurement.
{"formula": "ScInGe", "space_group": "Cmcm", "property": "plasma frequency and Fermi velocity", "method": {"name": "r²SCAN", "program": "The DFT code and BoltzTraP2 26.3.1", "known_error": "In our tests on 28 metals, its plasma frequencies missed the measured ones by 13% in the median and were mostly too high, most of all in the magnets Fe and FeSn, at 1.7 and 2.6 times the measured."}, "notes": ["BoltzTraP2 interpolated the bands from 1881 irreducible k-points. The sums over the Fermi surface are at 300 K, without spin–orbit coupling. The plasma frequency is Drude's, unscreened. All electrons are taken to have one mean free path λ, which isn't calculated. Correlations that make electrons heavier are left out."], "values": {"plasma_frequency_eV": 3.78, "rms_fermi_velocity_1e5_m_per_s": 5.85, "resistivity_times_mean_free_path_1e-16_ohm_m2": 21.8, "lowest_plasma_frequency_eV": 3.46, "highest_plasma_frequency_eV": 4.34, "resistivity_times_mean_free_path_along_best_axis_1e-16_ohm_m2": 15.6, "resistivity_times_mean_free_path_along_worst_axis_1e-16_ohm_m2": 31.2}, "structure": {"cell": {"a": 4.173, "b": 10.431, "c": 5.734}, "sites": [["Sc", "4c", 0, 0.3206, 0.25], ["In", "4a", 0, 0, 0], ["Ge", "4c", 0, 0.6428, 0.25]], "relaxed_in": "r²SCAN", "starting_structure": "a guess, made by putting other elements into a known structure and scaling its cell"}, "ground_state": {"method": "r²SCAN", "program": "dft", "energy_above_hull_meV_per_atom": 133, "magnetic_order": "none"}, "notes_on_the_results": {"notes": ["The plasma frequency is 4.34 eV along a, 3.47 along c and 3.46 along b, with a root mean square of 3.78. On their own k-mesh, these sums have 0.33 states per eV and atom at the Fermi level.", "The resistivity times λ is 15.6 × 10⁻¹⁶ Ω m² along a, 24.3 along b and 31.2 along c, with a harmonic mean of 21.8."]}, "run_times": {"this_property": ["r²SCAN single point with band energies (6 atoms, 384 k-points, bands at 120 k-points): 9 s on 4 vCPUs (AMD EPYC).", "r²SCAN single point with band energies, 6 runs (6 atoms, 384 k-points): from 4 s (bands at 285 k-points) to 14 s (bands at 320 k-points) on 16 vCPUs, summing to 51 s.", "BoltzTraP2, band interpolation and Boltzmann transport, 4 runs (6 atoms, 5 bands): from 8 s (120 irreducible k-points) to 19 s (1,881 irreducible k-points) on 4 vCPUs, summing to 45 s.", "Together these used 17 vCPU-minutes."]}}